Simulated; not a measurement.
{"formula": "Y11Nb3O24", "space_group": "P1", "property": "elastic stiffness", "method": {"name": "r²SCAN, from the stresses under strains of about 1% with the atoms relaxed, at 0 K", "program": "dft", "known_error": "In our tests of r²SCAN on semiconductors and insulators without moments, the bulk modulus was typically 6% from the measured one (167 crystals), and the shear modulus 4%, mostly too high (57)."}, "notes": ["The constants are the independent ones, in Voigt's notation, with x along a and y in the plane of a and b.", "The first three moduli are a polycrystal's, as Hill's means of Reuss's and Voigt's bounds, and they give the sound speeds and the Debye temperature. The hydrostatic bulk modulus is a single crystal's, in the limit of zero pressure. The minimum conductivity is Cahill's estimate of what vibrations alone would carry in the same solid fully disordered, at high temperature, and isn't the crystal's.", "An elastically stable crystal can still have unstable vibrations.", "The remaining notes are on the crystal's structure and ground state.", "In a wide-gap oxide of Ti, V, Nb, Ta, Mo or W, the gap in r²SCAN is typically 0 to 15% below the measured edge of absorption, by our tests."], "values": {"bulk_modulus_GPa": 155, "shear_modulus_GPa": 74.7, "young_modulus_GPa": 193, "poisson_ratio": 0.29, "elastically_stable": true, "elastic_constants_GPa": {"C11": 280, "C12": 102, "C13": 96.6, "C22": 277, "C23": 105, "C33": 247, "C44": 64.2, "C55": 72.5, "C66": 77.6, "C14": -4.9, "C15": 2.0, "C16": 5.8, "C24": -7.6, "C25": -3.2, "C26": 3.3, "C34": -16.6, "C35": 13.3, "C36": -0.7, "C45": 10.8, "C46": 5.5, "C56": 5.3}, "density_g_per_cm3": 5.36, "hydrostatic_bulk_modulus_GPa": 154, "bulk_modulus_bounds_GPa": [154, 157], "shear_modulus_bounds_GPa": [73.1, 76.3], "universal_anisotropy_index": 0.24, "bulk_over_shear_modulus": 2.08, "young_moduli_along_x_y_z_GPa": [226, 217, 188], "linear_compressibilities_along_x_y_z_per_TPa": [2.01, 1.93, 2.55], "longitudinal_sound_speed_km_per_s": 6.9, "transverse_sound_speed_km_per_s": 3.73, "mean_sound_speed_km_per_s": 4.17, "debye_temperature_K": 522, "minimum_lattice_thermal_conductivity_W_per_m_K": 1.4}, "structure": {"cell": {"a": 8.298, "b": 8.341, "c": 8.4, "alpha": 70.84, "beta": 72.43, "gamma": 71.55}, "sites": [["Y", "1a", 0, 0, 0], ["Y", "1a", 0.0204, 0.8065, 0.6688], ["Y", "1a", 0.1928, 0.3597, 0.8846], ["Y", "1a", 0.2224, 0.1716, 0.547], ["Y", "1a", 0.3222, 0.9756, 0.2096], ["Y", "1a", 0.4964, 0.4984, 0.4829], ["Y", "1a", 0.5272, 0.3044, 0.1543], ["Y", "1a", 0.6888, 0.8657, 0.3792], ["Y", "1a", 0.715, 0.6658, 0.0452], ["Y", "1a", 0.8331, 0.4644, 0.6923], ["Y", "1a", 0.8868, 0.1964, 0.3512], ["Nb", "1a", 0.1001, 0.5956, 0.2815], ["Nb", "1a", 0.4001, 0.6835, 0.8271], ["Nb", "1a", 0.6059, 0.0815, 0.7666], ["O", "1a", 0.0108, 0.3782, 0.4073], ["O", "1a", 0.034, 0.2408, 0.7827], ["O", "1a", 0.0963, 0.1706, 0.1104], ["O", "1a", 0.1175, 0.0065, 0.4537], ["O", "1a", 0.1865, 0.802, 0.1727], ["O", "1a", 0.2107, 0.8894, 0.7831], ["O", "1a", 0.2713, 0.5255, 0.0262], ["O", "1a", 0.2862, 0.5992, 0.6936], ["O", "1a", 0.3163, 0.4416, 0.3597], ["O", "1a", 0.3969, 0.2278, 0.6747], ["O", "1a", 0.4436, 0.0749, 0.354], ["O", "1a", 0.4725, 0.1635, 0.9811], ["O", "1a", 0.5074, 0.8576, 0.8767], ["O", "1a", 0.5357, 0.7502, 0.2789], ["O", "1a", 0.5816, 0.6678, 0.6145], ["O", "1a", 0.6076, 0.5138, 0.9248], ["O", "1a", 0.6816, 0.417, 0.2542], ["O", "1a", 0.6988, 0.2913, 0.6364], ["O", "1a", 0.7441, 0.9874, 0.5636], ["O", "1a", 0.777, 0.0915, 0.1902], ["O", "1a", 0.8136, 0.9446, 0.8689], ["O", "1a", 0.9042, 0.7136, 0.1715], ["O", "1a", 0.9418, 0.5673, 0.8504], ["O", "1a", 0.9678, 0.6764, 0.486]], "relaxed_in": "r²SCAN", "starting_structure": "a guess, made by putting other elements into another crystal's structure, and relaxing or resizing it with learned potentials"}, "ground_state": {"method": "r²SCAN", "program": "dft", "energy_above_hull_meV_per_atom": 0, "magnetic_order": "none"}, "run_times": {"this_property": ["r²SCAN relaxation in a fixed cell for the elastic constants, 13 runs (38 atoms, 36 k-points): from 45 s (3 steps) to 96 s (5 steps) on 16 vCPUs (AMD EPYC), summing to 16 min."]}}